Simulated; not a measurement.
{"series": "Pd clusters on bare ZrN(100)", "what_changes": "the number of atoms", "about": "These values are gathered from the members' own records, and the series may have further members that aren't given here. A pair of members is compared in the methods that have both. The methods disagree on it if two put it in opposite orders, each by more than any stated margin, and it's otherwise too close to tell if one is within that margin. Signs are counted likewise. A percentage is null where the mean size is within the margin. Agreement between methods doesn't show that they're right.", "quantities": [{"quantity": "binding of the last atom, against a lone adatom, in eV", "methods_and_checks": ["Slab DFT in our DFT code, on the lowest flat and heaped clusters that a search with learned potentials and DFT found. Each semilocal method relaxed those, and any hybrid's or VASP's values are single points. A positive binding is a gain. One that breaks or much stretches a bond of the slab counts as reacted, and is used only where no other was found, or where most clusters react. A cluster is heaped if an atom sits on top of others, or stands over 1.2 Å above one and clearly further from the slab, so an upright one counts. Any other is called flat, and can be tilted, puckered or even three-dimensional. Either may be a saddle. This method missed our own marks against measurements. In r²SCAN+rVV10, dimers' binding on metals had a median error of 47% (0.09 eV; always guessing the measured median gives 34%), too strong in 6 of 14, with the right sign in 10 of 11 changes over 0.1 eV. Lone atoms' binding, nearly all on metals, had a median error of 26% (0.53 eV; always guessing the measured median gives 15%), too strong in 21 of 26, with the right sign in 48 of 62 changes over 0.1 eV. Whether the flat cluster of six is the lower gave the observed wetting in 50 of 59 pairs, and wrongly said 'wets' in 9 and 'does not wet' in 0, while guessing that metals alone are wetted gets 50. No nitride, silica or passivated face was among these. The search can miss a form's lowest cluster, and the slab, its mesh or a sheet's cell can be too small. A search of twice the effort from another seed, on 25 random pairs whose surface mostly stays intact, ended over 0.1 eV lower for 8 of 129 structures and as much higher for 1 (by at most 1.2 eV, or 11% of that one's binding against free atoms). It found 6 forms that the first hadn't, and missed 3. With a denser mesh (and a metal one layer thicker) or a wider sheet, the binding per atom of 12 clusters of four against free atoms moved by at most 0.09 eV (2%). Heaped less flat moved by at most 0.11 eV (10% of its mean size), but for one case whose new search missed the lowest heap, by 2.0 eV."], "members": [{"member": "2 atoms", "note": "Its own record lists doubts.", "r²SCAN+rVV10": 0.5, "RPBE": 0.46, "PBEsol": 0.7}, {"member": "3 atoms", "note": "Its flat form's atoms differ in height by 0.9 Å, so that form isn't a level layer. Its own record lists doubts.", "r²SCAN+rVV10": 0.41, "RPBE": 0.49, "PBEsol": 0.5}, {"member": "4 atoms", "note": "Its flat form's atoms differ in height by 1.2 Å, so that form isn't a level layer. Its own record lists doubts.", "r²SCAN+rVV10": 0.78, "RPBE": 0.7, "PBEsol": 1.0}, {"member": "5 atoms", "note": "Its own record lists doubts.", "r²SCAN+rVV10": 0.91, "RPBE": 0.66, "PBEsol": 1.09}, {"member": "6 atoms", "note": "Its flat form's atoms differ in height by 1.0 Å, so that form isn't a level layer. Its own record lists doubts.", "r²SCAN+rVV10": 0.43, "RPBE": 0.33, "PBEsol": 0.47}], "agreement": {"margin": 0.05, "all methods": {"on_each_member's_sign": {"agree": 5, "disagree": 0}, "on_each_pair's_order": {"agree": 7, "disagree": 0, "too_close_to_tell": 3}}, "RPBE against r²SCAN+rVV10": {"on_each_member's_sign": {"agree": 5, "disagree": 0}, "on_each_pair's_order": {"agree": 7, "disagree": 0, "too_close_to_tell": 3}, "mean_difference": -0.078, "mean_absolute_difference_as_percent_of_the_mean_size": 18.2, "mean_absolute_difference_in_changes_between_members_as_percent_of_their_mean_size": 53.3}, "PBEsol against r²SCAN+rVV10": {"on_each_member's_sign": {"agree": 5, "disagree": 0}, "on_each_pair's_order": {"agree": 9, "disagree": 0, "too_close_to_tell": 1}, "mean_difference": 0.146, "mean_absolute_difference_as_percent_of_the_mean_size": 24.1, "mean_absolute_difference_in_changes_between_members_as_percent_of_their_mean_size": 34.8}}}, {"quantity": "energy per atom over the bulk metal, in eV", "methods_and_checks": ["Slab DFT in our DFT code, on the lowest flat and heaped clusters that a search with learned potentials and DFT found. Each semilocal method relaxed those, and any hybrid's or VASP's values are single points. A positive binding is a gain. One that breaks or much stretches a bond of the slab counts as reacted, and is used only where no other was found, or where most clusters react. A cluster is heaped if an atom sits on top of others, or stands over 1.2 Å above one and clearly further from the slab, so an upright one counts. Any other is called flat, and can be tilted, puckered or even three-dimensional. Either may be a saddle. This method missed our own marks against measurements. In r²SCAN+rVV10, dimers' binding on metals had a median error of 47% (0.09 eV; always guessing the measured median gives 34%), too strong in 6 of 14, with the right sign in 10 of 11 changes over 0.1 eV. Lone atoms' binding, nearly all on metals, had a median error of 26% (0.53 eV; always guessing the measured median gives 15%), too strong in 21 of 26, with the right sign in 48 of 62 changes over 0.1 eV. Whether the flat cluster of six is the lower gave the observed wetting in 50 of 59 pairs, and wrongly said 'wets' in 9 and 'does not wet' in 0, while guessing that metals alone are wetted gets 50. No nitride, silica or passivated face was among these. The search can miss a form's lowest cluster, and the slab, its mesh or a sheet's cell can be too small. A search of twice the effort from another seed, on 25 random pairs whose surface mostly stays intact, ended over 0.1 eV lower for 8 of 129 structures and as much higher for 1 (by at most 1.2 eV, or 11% of that one's binding against free atoms). It found 6 forms that the first hadn't, and missed 3. With a denser mesh (and a metal one layer thicker) or a wider sheet, the binding per atom of 12 clusters of four against free atoms moved by at most 0.09 eV (2%). Heaped less flat moved by at most 0.11 eV (10% of its mean size), but for one case whose new search missed the lowest heap, by 2.0 eV."], "members": [{"member": "2 atoms", "note": "Its own record lists doubts.", "r²SCAN+rVV10": 0.72, "RPBE": 0.5, "PBEsol": 0.76}, {"member": "3 atoms", "note": "Its flat form's atoms differ in height by 0.9 Å, so that form isn't a level layer. Its own record lists doubts.", "r²SCAN+rVV10": 0.66, "RPBE": 0.42, "PBEsol": 0.71}, {"member": "4 atoms", "note": "Its flat form's atoms differ in height by 1.2 Å, so that form isn't a level layer. Its own record lists doubts.", "r²SCAN+rVV10": 0.55, "RPBE": 0.32, "PBEsol": 0.56}, {"member": "5 atoms", "note": "Its own record lists doubts.", "r²SCAN+rVV10": 0.45, "RPBE": 0.27, "PBEsol": 0.45}, {"member": "6 atoms", "note": "Its flat form's atoms differ in height by 1.0 Å, so that form isn't a level layer. Its own record lists doubts.", "r²SCAN+rVV10": 0.46, "RPBE": 0.29, "PBEsol": 0.48}], "agreement": {"margin": 0.04, "all methods": {"on_each_member's_sign": {"agree": 5, "disagree": 0}, "on_each_pair's_order": {"agree": 8, "disagree": 0, "too_close_to_tell": 2}}, "RPBE against r²SCAN+rVV10": {"on_each_member's_sign": {"agree": 5, "disagree": 0}, "on_each_pair's_order": {"agree": 8, "disagree": 0, "too_close_to_tell": 2}, "mean_difference": -0.208, "mean_absolute_difference_as_percent_of_the_mean_size": 36.6, "mean_absolute_difference_in_changes_between_members_as_percent_of_their_mean_size": 25.7}, "PBEsol against r²SCAN+rVV10": {"on_each_member's_sign": {"agree": 5, "disagree": 0}, "on_each_pair's_order": {"agree": 9, "disagree": 0, "too_close_to_tell": 1}, "mean_difference": 0.024, "mean_absolute_difference_as_percent_of_the_mean_size": 4.2, "mean_absolute_difference_in_changes_between_members_as_percent_of_their_mean_size": 17.6}}}, {"quantity": "heaped less flat, for the whole cluster (positive if flat is lower), in eV", "methods_and_checks": ["Slab DFT in our DFT code, on the lowest flat and heaped clusters that a search with learned potentials and DFT found. Each semilocal method relaxed those, and any hybrid's or VASP's values are single points. A positive binding is a gain. One that breaks or much stretches a bond of the slab counts as reacted, and is used only where no other was found, or where most clusters react. A cluster is heaped if an atom sits on top of others, or stands over 1.2 Å above one and clearly further from the slab, so an upright one counts. Any other is called flat, and can be tilted, puckered or even three-dimensional. Either may be a saddle. This method missed our own marks against measurements. In r²SCAN+rVV10, dimers' binding on metals had a median error of 47% (0.09 eV; always guessing the measured median gives 34%), too strong in 6 of 14, with the right sign in 10 of 11 changes over 0.1 eV. Lone atoms' binding, nearly all on metals, had a median error of 26% (0.53 eV; always guessing the measured median gives 15%), too strong in 21 of 26, with the right sign in 48 of 62 changes over 0.1 eV. Whether the flat cluster of six is the lower gave the observed wetting in 50 of 59 pairs, and wrongly said 'wets' in 9 and 'does not wet' in 0, while guessing that metals alone are wetted gets 50. No nitride, silica or passivated face was among these. The search can miss a form's lowest cluster, and the slab, its mesh or a sheet's cell can be too small. A search of twice the effort from another seed, on 25 random pairs whose surface mostly stays intact, ended over 0.1 eV lower for 8 of 129 structures and as much higher for 1 (by at most 1.2 eV, or 11% of that one's binding against free atoms). It found 6 forms that the first hadn't, and missed 3. With a denser mesh (and a metal one layer thicker) or a wider sheet, the binding per atom of 12 clusters of four against free atoms moved by at most 0.09 eV (2%). Heaped less flat moved by at most 0.11 eV (10% of its mean size), but for one case whose new search missed the lowest heap, by 2.0 eV."], "members": [{"member": "3 atoms", "note": "Its flat form's atoms differ in height by 0.9 Å, so that form isn't a level layer. Its own record lists doubts.", "r²SCAN+rVV10": 0.19, "RPBE": 0.02, "PBEsol": 0.11}, {"member": "4 atoms", "note": "Its flat form's atoms differ in height by 1.2 Å, so that form isn't a level layer. Its own record lists doubts.", "r²SCAN+rVV10": -0.19}, {"member": "5 atoms", "note": "Its own record lists doubts.", "r²SCAN+rVV10": -0.43, "RPBE": -0.36, "PBEsol": -0.93}, {"member": "6 atoms", "note": "Its flat form's atoms differ in height by 1.0 Å, so that form isn't a level layer. Its own record lists doubts.", "r²SCAN+rVV10": -0.04, "RPBE": -0.1, "PBEsol": -0.47}], "agreement": {"margin": 0.05, "all methods": {"on_each_member's_sign": {"agree": 1, "disagree": 0, "too_close_to_tell": 2}, "on_each_pair's_order": {"agree": 3, "disagree": 0}}, "RPBE against r²SCAN+rVV10": {"on_each_member's_sign": {"agree": 1, "disagree": 0, "too_close_to_tell": 2}, "on_each_pair's_order": {"agree": 3, "disagree": 0}, "mean_difference": -0.0533, "mean_absolute_difference_as_percent_of_the_mean_size": 45.5, "mean_absolute_difference_in_changes_between_members_as_percent_of_their_mean_size": 38.7}, "PBEsol against r²SCAN+rVV10": {"on_each_member's_sign": {"agree": 2, "disagree": 0, "too_close_to_tell": 1}, "on_each_pair's_order": {"agree": 3, "disagree": 0}, "mean_difference": -0.337, "mean_absolute_difference_as_percent_of_the_mean_size": 153.0, "mean_absolute_difference_in_changes_between_members_as_percent_of_their_mean_size": 67.7}}}]}